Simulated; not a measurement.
{"material": "I4/mmm TiAl₃(001) on Cmce Bi₂TeO₆(010)", "family": "metals on semiconductors and insulators", "design": {"substrate": "Bi2TeO6", "film": "TiAl3", "fit": 1}, "method": "One abrupt interface between two stoichiometric slabs in vacuum, at 0 K, with the film strained to the substrate. Indices are on the axes of each space group's standard setting. Each crystal was relaxed beforehand in r²SCAN+rVV10 in VASP. The learned potential PET-MAD ranked its faces and endings, and with D3 chose the arrangement, and but for magnetic metals and some other magnets set the film's thinning and inner displacements and each slab's far face, which DFT holds as they are. r²SCAN+rVV10 in our DFT code (PAW, 480 eV, dipole correction) relaxed up to 6 Å on each side of the interface, and the same atoms of each slab alone, for up to three pairs of endings. The values are those of the pair with the highest work of separation less the cost of its two cuts, which is the potential's less what the bare slabs gain in DFT. Band edges are those of the unstrained bulk crystals in HSE06, plus any spin–orbit shift from r²SCAN in VASP, lined up by the atoms' potentials in each slab's middle, and followed to the interface along any field there.", "check_against_measurements": {"summary": "The barriers were compared with published measurements on 249 pairs, whatever face was measured and with a pair's two barriers related by its measured gap, and were 0.45 eV off for electrons and 0.53 for holes (root mean square), with the largest misses on wide gaps. Their differences between two substrates under one metal beat predicting none, though for electrons only narrowly without the gaps of over 5 eV, but those between two metals on one substrate didn't: they were 0.44 eV off against 0.38, though 70% of those measured at 0.2 eV or more had the right sign. The works were compared with those of 62 pairs, mostly from liquid drops on ceramics or glass and then raised by 28% (the median by which the solid metals' calculated surface energies exceed their liquids' measured surface tensions), and were 0.76 J/m² too high on average, most of all on nitrides, SiC and diamond, and their differences were worse than predicting none (1.04 against 0.54 J/m²). The dipole is unchecked. Where two metals' barriers were calculated to differ by 0.65 eV or more, the measured difference was typically a third of that, so a ranking of metals is the calculation's, and may not hold in real contacts. The 25 electron barriers that were calculated at 0.6 eV or less, with 1.5 eV or more for holes, were 0.5 eV too low on average. About a fifth of the library was added after this comparison: most of its magnets, ordered alloys and semimetals, every crystal of over 24 atoms, and those with Pr, Nd or a noble gas. Eleven electron barriers with those metals, seven of them Cr's, were then 0.77 eV off, or 0.43 without Cr on BN, which was 2.2 eV too low. Three more were stopped unfinished.", "properties": {"electron barrier": {"bar": "missed, with an error in a change of substrate of 0.63 eV, against a bar of 0.40 and 1.31 for predicting no change", "least_change_taken_as_resolved": "0.65 eV"}, "hole barrier": {"bar": "missed, with an error in a change of substrate of 0.80 eV, against a bar of 0.40 and 1.71 for predicting no change", "least_change_taken_as_resolved": "0.8 eV"}}, "failed": {"a barrier's change between two metals on one substrate": "an error of 0.44 eV, against a bar of 0.40 and 0.38 for predicting no change", "work of separation": "an error in a change of 1.04 J/m², against a bar of 0.45 and 0.54 for predicting no change"}}, "warnings": ["Nothing tests whether the two crystals would react, or whether this interface could be grown. Other faces, endings or oxygen contents can give very different values."], "caution": "Some of these results are doubtful; see the notes after them.", "substrate": {"formula": "Bi2TeO6", "space_group": "Cmce", "lattice_lengths_A": [5.362, 16.491, 5.373], "face": "(010)", "cells_in_the_ending": 1, "outer_planes_before_relaxing": "O₂, Bi₂ at 1.3 Å, O₂ at 2.3 Å", "hse06_gap_eV": 2.97, "r2scan_rvv10_gap_without_spin_orbit_coupling_eV": 2.15, "spin_orbit_coupling_included": true, "bare_ionisation_energy_eV": 8.22, "bare_electron_affinity_eV": 5.25}, "film": {"formula": "TiAl3", "space_group": "I4/mmm", "lattice_lengths_A": [3.816, 3.816, 8.548], "face": "(001)", "cells_in_the_ending": 1, "outer_planes_before_relaxing": "TiAl, Al₂ at 2.1 Å", "note": "The lattice lengths are the unstrained crystal's, and the bare levels the strained film's.", "bare_work_function_eV": 4.34}, "fit": "2 cells of TiAl₃(001) on 1 of Bi₂TeO₆(010), with [1-10] along [100], in 28.8 Å² and 78 atoms; the film is strained by −0.4% and −0.6% in the plane and +0.2% along its normal", "values": {"electron_barrier_eV": 0.86, "hole_barrier_eV": 2.1, "work_of_separation_J_per_m2": 4.72, "shortest_distance_across_A": 1.76, "interface_dipole_eV": -1.77}, "standard_errors": {}, "definitions": {"electron_barrier_eV": "The substrate's conduction edge less the Fermi level.", "hole_barrier_eV": "The Fermi level less the substrate's valence edge.", "work_of_separation_J_per_m2": "The energy to part the interface into two relaxed slabs, with the film still strained.", "shortest_distance_across_A": "The shortest distance between an atom of the substrate and one of the film.", "interface_dipole_eV": "How far joining raises the film's levels against the substrate's, from where a common vacuum level puts them."}, "search": ["the learned potential PET-MAD, with D3's dispersion, relaxed 32 placings of 2 pairs of endings, and has a work of separation of 4.80 J/m² for this one", "Bi₂TeO₆ ends, before relaxing and in one cell of its face, in O₂, Bi₂ at 1.3 Å, O₂ at 2.3 Å", "TiAl₃ ends, before relaxing and in one cell of its face, in TiAl, Al₂ at 2.1 Å"], "other_endings": [], "bonding": "shortest distance across 1.76 Å (Ti–O, the film's atom first); contacts within 1.17 times their covalent radii and 0.7 Å of both atoms' shortest: Ti–O 17.4 per nm² at 1.76–1.96 Å, Al–O 6.9 per nm² at 1.80–1.85 Å", "structure": {"cell_A": [[5.362, 0.0, 0.0], [0.0, 5.373, 0.0], [0.0, 0.0, 51.2]], "symbols": "O O Bi Bi O O O O Te Te O O O O Bi Bi O O O O Bi Bi O O O O Te Te O O O O Bi Bi O O O O Bi Bi O O O O Te Te O O O O Bi Bi O O Al Al Ti Al Al Al Ti Al Al Al Ti Al Al Al Ti Al Al Al Ti Al Al Al Ti Al", "substrate_atoms": 54, "positions_from_the_learned_potential_A": [[3.95, 1.72, 6.61], [1.27, 0.97, 6.61], [2.91, 0.31, 7.66], [0.22, 2.38, 7.67], [2.53, 2.12, 8.93], [5.21, 0.56, 8.93], [4.23, 3.77, 10.25], [1.54, 4.29, 10.25], [2.64, 2.68, 10.74], [5.32, 0.0, 10.74], [1.06, 1.59, 11.2], [3.74, 1.1, 11.21], [2.68, 3.08, 12.58], [5.36, 4.98, 12.58], [2.68, 5.32, 13.59], [5.36, 2.74, 13.59], [1.34, 4.03, 14.86], [4.02, 4.03, 14.86], [1.34, 1.34, 14.9], [4.02, 1.34, 14.9], [0.0, 0.05, 16.17], [2.68, 2.63, 16.17], [5.36, 2.29, 17.18], [2.68, 0.39, 17.18], [1.34, 4.03, 18.56], [4.02, 4.03, 18.56], [5.36, 2.69, 19.0], [2.68, 0.0, 19.0], [4.02, 1.34, 19.44], [1.34, 1.34, 19.44], [5.36, 3.08, 20.82], [2.68, 4.98, 20.82], [5.36, 5.32, 21.84], [2.68, 2.74, 21.84], [4.02, 4.03, 23.11], [1.34, 4.03, 23.11], [4.02, 1.34, 23.14], [1.34, 1.34, 23.14], [2.68, 0.05, 24.41], [0.0, 2.63, 24.41], [2.68, 2.29, 25.43], [5.36, 0.39, 25.43], [4.49, 3.63, 26.77], [1.73, 4.4, 26.75], [2.76, 2.74, 27.25], [0.06, 5.27, 27.24], [1.0, 1.54, 27.86], [3.87, 0.87, 27.81], [1.72, 2.42, 30.6], [0.27, 4.52, 29.03], [3.78, 5.12, 31.54], [5.24, 2.45, 29.51], [1.39, 3.54, 33.28], [4.29, 2.29, 32.97], [3.53, 2.32, 44.59], [0.85, 2.32, 44.59], [2.19, 0.97, 42.54], [2.19, 3.66, 42.49], [0.85, 2.31, 40.39], [3.53, 2.31, 40.39], [2.19, 3.66, 38.25], [2.19, 0.97, 38.28], [3.54, 2.36, 36.2], [0.82, 2.34, 36.18], [2.51, 2.54, 32.15], [2.05, 5.22, 33.78], [0.85, 5.0, 44.59], [3.53, 5.0, 44.59], [4.87, 3.66, 42.54], [4.87, 0.97, 42.49], [3.53, 5.0, 40.39], [0.85, 5.0, 40.39], [4.87, 0.96, 38.25], [4.86, 3.64, 38.29], [0.82, 4.99, 36.23], [3.53, 5.0, 36.12], [4.97, 3.77, 33.93], [4.84, 1.0, 34.12]], "relaxed_positions_A": [[3.95, 1.72, 6.61], [1.27, 0.97, 6.61], [2.91, 0.31, 7.66], [0.22, 2.38, 7.67], [2.53, 2.12, 8.93], [5.21, 0.56, 8.93], [4.23, 3.77, 10.25], [1.54, 4.29, 10.25], [2.64, 2.68, 10.74], [5.32, 0.0, 10.74], [1.06, 1.59, 11.2], [3.74, 1.1, 11.21], [2.68, 3.08, 12.58], [5.36, 4.98, 12.58], [2.68, 5.32, 13.59], [5.36, 2.74, 13.59], [1.34, 4.03, 14.86], [4.02, 4.03, 14.86], [1.34, 1.34, 14.9], [4.02, 1.34, 14.9], [0.0, 0.05, 16.17], [2.68, 2.63, 16.17], [5.36, 2.29, 17.18], [2.68, 0.39, 17.18], [1.34, 4.03, 18.56], [4.02, 4.03, 18.56], [5.36, 2.69, 19.0], [2.68, 0.0, 19.0], [4.02, 1.34, 19.44], [1.34, 1.34, 19.44], [5.36, 3.08, 20.82], [2.68, 4.98, 20.82], [5.36, 5.32, 21.84], [2.68, 2.74, 21.84], [4.02, 4.03, 23.11], [1.34, 4.03, 23.11], [4.02, 1.34, 23.14], [1.34, 1.34, 23.14], [2.68, 0.05, 24.41], [0.0, 2.63, 24.41], [2.68, 2.29, 25.43], [5.36, 0.39, 25.43], [4.47, 3.65, 26.75], [1.71, 4.38, 26.71], [2.76, 2.76, 27.24], [0.06, 5.26, 27.23], [1.03, 1.5, 27.84], [3.89, 0.86, 27.81], [1.74, 2.35, 30.59], [0.3, 4.48, 29.0], [3.72, 5.13, 31.54], [5.28, 2.42, 29.51], [1.42, 3.49, 33.3], [4.31, 2.28, 32.92], [3.52, 2.39, 44.62], [0.84, 2.39, 44.63], [2.18, 1.04, 42.58], [2.18, 3.73, 42.52], [0.84, 2.38, 40.43], [3.52, 2.38, 40.43], [2.19, 3.73, 38.31], [2.18, 1.04, 38.28], [3.52, 2.4, 36.21], [0.82, 2.41, 36.2], [2.55, 2.59, 32.13], [2.05, 5.15, 33.81], [0.84, 5.07, 44.62], [3.52, 5.07, 44.63], [4.86, 3.73, 42.58], [4.86, 1.04, 42.52], [3.52, 5.07, 40.43], [0.84, 5.07, 40.43], [4.86, 1.03, 38.3], [4.87, 3.7, 38.3], [0.82, 5.06, 36.26], [3.53, 5.06, 36.16], [4.97, 3.78, 34.0], [4.84, 1.05, 34.13]], "largest_force_eV_per_A": 0.046}, "notes_on_the_results": {"known_limit": "An outer plane is only partly filled on Bi₂TeO₆(010) (which keeps O₂ of a plane of O₄). Such a face's bare levels may be far from a real surface's, and so may the line-up where the crystals hardly bond. The crystals have begun to react or mix, which the values include, where atoms have lost at least half of their shortest bonds to their own crystal and are bonded to the other: 1 O of Bi₂TeO₆ (from Te to Ti), 1 Bi of Bi₂TeO₆ (from O to Al), 2 O of Bi₂TeO₆ (from Bi to Al) and 1 Ti of TiAl₃ (from Al to O). Against measurements of liquid metals on crystals with a gap, this method's works of separation did worse than predicting no change. They are those of ideal, clean faces, and can be many times the measured ones, above all on diamond, SiC and nitrides. Our DFT code often warns that a k-mesh, which is shifted off Γ, lacks the crystal's symmetry. For 107 bulk crystals with that warning, the HSE06 gaps were within 0.1 eV of VASP's. Its effect on the slabs is untested.", "warnings": ["The joined cell has rearranged, moving an atom of O in Bi₂TeO₆ by 2.4 Å and an atom of Ti in TiAl₃ by 2.5 Å, and another search could end elsewhere."]}, "run_times": ["structure search with the learned potential PET-MAD and D3 (78 atoms): 317 s on 16 vCPUs (AMD EPYC).", "r²SCAN+rVV10 potentials and edges of a bulk crystal in our DFT code (18 atoms): 8 s on 16 vCPUs (AMD EPYC).", "HSE06 band edges of a bulk crystal in our DFT code (18 atoms): 26 s on 16 vCPUs (Intel Xeon).", "r²SCAN+rVV10 relaxation of a slab in our DFT code, 3 runs (24 to 78 atoms): 44 to 517 s each on 16 vCPUs (AMD EPYC, Intel Xeon).", "r²SCAN+rVV10 single point of a slab in our DFT code, 3 runs (24 to 78 atoms): 8 to 464 s each on 16 vCPUs (AMD EPYC, Intel Xeon)."]}